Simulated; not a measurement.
{"formula": "CaP7", "space_group": "P2_1/c", "property": "band gap", "method": {"name": "HSE06, without phonons or spin–orbit coupling, but for the values that name the coupling", "program": "dft", "known_error": "In our tests on 150 semiconductors to which it gave 1 to 4 eV, HSE06 missed the measured gap by 0.3 eV on average, and was up to about 1 eV too narrow in ionic ones."}, "notes": ["HSE06's band edges were sought on its k-mesh, at points where the ground state's bands lie at or near their edges, and where its own levels pointed to a narrower gap. So a place that symmetry doesn't fix is usually taken from those bands, and is only rough.", "Coordinates of k are in the reciprocal axes of the conventional cell."], "values": {"band_gap_eV": 1.62, "gap_type": "indirect", "valence_top_at": "near k = (0.07, 0, −0.47)", "conduction_bottom_at": "near k = (0.51, 0.35, −0.02)", "least_direct_gap_eV": 1.89, "least_direct_gap_at": "near k = (0.51, 0.35, −0.02)", "band_gap_with_spin_orbit_eV": 1.62}, "structure": {"cell": {"a": 10.416, "b": 5.698, "c": 13.187, "beta": 122.76}, "sites": [["Ca", "4e", 0.2411, 0.1054, 0.2769], ["P", "4e", 0.0002, 0.5395, 0.9173], ["P", "4e", 0.0437, 0.2014, 0.8636], ["P", "4e", 0.2153, 0.0514, 0.0404], ["P", "4e", 0.223, 0.702, 0.9715], ["P", "4e", 0.3613, 0.5886, 0.2754], ["P", "4e", 0.4193, 0.5608, 0.1388], ["P", "4e", 0.4252, 0.2146, 0.0666]], "relaxed_in": "r²SCAN", "starting_structure": "a guess, made by putting other elements into another crystal's structure, and relaxing or resizing it with learned potentials"}, "ground_state": {"method": "r²SCAN", "program": "dft", "energy_above_hull_meV_per_atom": 0, "band_gap_eV": 1.19, "magnetic_order": "none"}, "notes_on_the_results": {"notes": ["Spin–orbit coupling doesn't change the gap in r²SCAN on this structure, and so is taken not to change HSE06's."]}, "run_times": {"this_property": ["HSE06 single point with band energies (32 atoms, 18 k-points, bands at 9 k-points): 53 s on 32 vCPUs (AMD EPYC).", "r²SCAN+SOC single point with band energies (32 atoms, 18 k-points, with a search for the band edges over many further k-points): 37 s on 16 vCPUs (AMD EPYC).", "Together these used 38 vCPU-minutes.", "Of these, the runs added for a study of the band edges with spin–orbit coupling (methods run: r²SCAN+SOC) used 9.9 vCPU-minutes.", "A calculation may also rest on runs that weren't added for it."]}}